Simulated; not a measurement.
{"formula": "RaLa3Sc4O11(OH)", "space_group": "Pm", "property": "orbital make-up of the electronic states", "method": {"name": "r²SCAN, with Löwdin's projections of the states", "program": "our DFT code", "known_error": "In our tests on 61 crystals, our DFT code and VASP agreed within 0.05 eV on a centre and 1 point on a share nine times in ten, but another choice of orbitals often changes a share by 10 to 60% of itself, and typically moves a centre by 0.1 eV, or by 0.3 for an early metal's d and 0.7 for a metal's p."}, "notes": ["Our DFT code projects the states on free atoms' orbitals, made orthogonal by Löwdin's method, and our own script averages over energy, so counts and shares are approximate.", "A shell's centre is the mean energy of the middle 80% of its filled states, over all its element's atoms, and its marks are the means around their 10% and 90% points. Its count includes its share of the bonds, so a formally empty shell has one too.", "What a shell has below the lowest energy that is counted, as in the 2s bands of N, O and F, is left out, so its count can be short.", "Energies are from the valence-band top, and states are counted down to −12 eV. A shell may have gaps between its marks, so its centre is a mean and needn't be a level. Weight in a distant band can pull a mark far out, and the centre too.", "The shares of the highest filled and the lowest empty state are means over any states that are degenerate with them. Those within 0.3 eV can differ, since a flatter band nearby can outweigh that state.", "The rest of the states lies in shells that aren't named, such as most elements' outer s, or in no orbital, as between the atoms. Most metals' empty p shells aren't projected on, so their neighbours' counts and shares take in part of that weight.", "The empty d shell of Ra is projected on for the shares, and not for the counts.", "The d shells of Ra, La and Sc are wide enough to take in part of the neighbours' states, so their weight in the filled states can be too high.", "The f shell of La is empty in the free atom, so its count is mixed in from other states, and its weight in the filled states depends much on the projection.", "r²SCAN puts the empty f levels of La too low, so their share of the lowest empty states can be too high.", "The values leave out spin–orbit coupling.", "The remaining notes are on the crystal's structure and ground state.", "Nearly all the compounds of Ra from which the hull is built are copies of like elements' compounds, so a missing competing phase is likelier than usual.", "The gap in r²SCAN is typically 20 to 30% too narrow, by our tests."], "values": {"filled_shells": {"La 5d": {"electrons_per_atom": 1.2, "centre_eV": -2.18, "lower_mark_eV": -3.4, "upper_mark_eV": -0.9}, "La 4f": {"electrons_per_atom": 0.2, "centre_eV": -1.36, "lower_mark_eV": -2.7, "upper_mark_eV": -0.5}, "Sc 3d": {"electrons_per_atom": 1.2, "centre_eV": -2.2, "lower_mark_eV": -3.3, "upper_mark_eV": -1.0}, "O 2p": {"electrons_per_atom": 5.0, "centre_eV": -1.7, "lower_mark_eV": -3.3, "upper_mark_eV": -0.4}, "H 1s": {"electrons_per_atom": 0.3, "centre_eV": -6.72, "lower_mark_eV": -9.0, "upper_mark_eV": -5.5}}, "shares_within_0.3_eV_of_the_valence_band_top_percent": {"O 2p": 92, "Sc 3d": 2, "La 5d": 1, "La 4f": 1, "Ra 6d": 1, "the rest": 4}, "shares_within_0.3_eV_of_the_conduction_band_bottom_percent": {"Sc 3d": 54, "La 4f": 33, "La 5d": 8, "O 2p": 3, "Ra 6d": 1, "the rest": 1}, "shares_of_the_highest_filled_state_percent": {"O 2p": 94, "La 4f": 1, "Ra 6d": 1, "Sc 3d": 1, "the rest": 4}, "shares_of_the_lowest_empty_state_percent": {"Sc 3d": 63, "La 4f": 28, "La 5d": 6, "O 2p": 2, "the rest": 1}}, "structure": {"cell": {"a": 5.772, "b": 8.224, "c": 5.846, "beta": 91.09}, "sites": [["Ra", "1a", 0.0001, 0, 0.0013], ["La", "1a", 0.4866, 0, 0.4672], ["La", "1b", 0.5183, 0.5, 0.5423], ["La", "1b", 0.9894, 0.5, 0.0624], ["Sc", "2c", 0.0098, 0.2527, 0.5228], ["Sc", "2c", 0.4995, 0.2693, 0.0147], ["O", "1a", 0.546, 0, 0.0352], ["O", "1a", 0.8987, 0, 0.5105], ["O", "1b", 0.1032, 0.5, 0.5025], ["O", "1b", 0.3959, 0.5, 0.9686], ["O", "2c", 0.2407, 0.2248, 0.2466], ["O", "2c", 0.3074, 0.191, 0.7236], ["O", "2c", 0.7304, 0.3089, 0.2905], ["O", "2c", 0.7866, 0.3112, 0.7982], ["H", "1a", 0.4372, 0, 0.9061]], "relaxed_in": "r²SCAN", "starting_structure": "a guess, made by putting other elements into another crystal's structure, with its cell estimated from like compounds, by learned potentials and a fit to DFT's volumes"}, "ground_state": {"method": "r²SCAN", "program": "our DFT code", "energy_above_hull_meV_per_atom": 46, "magnetic_order": "none"}, "run_times": {"this_property": ["Our DFT code, r²SCAN single point with density of states, 2 runs (21 atoms, 75 k-points, 700-point k-mesh for the density of states): 1.9 to 2.5 min each on 16 vCPUs (Intel Xeon).", "Of these, the runs added for the analysis of the shells (methods run: r²SCAN) used 31 vCPU-minutes.", "Of these, the runs added for the analysis of the band edges (methods run: r²SCAN) used 41 vCPU-minutes.", "A calculation may also rest on runs that weren't added for it."]}}